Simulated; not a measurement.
{"formula": "La2Rh4Ge3", "space_group": "Cmce", "property": "Bader charges", "method": {"name": "r²SCAN, with Bader's analysis of the density", "program": "our DFT code", "known_error": "In our tests on over 100 crystals, our DFT code's and VASP's mean charges of an element differed by 0.01 e in the median, and by about 0.3 e at most, in perchlorates, where our DFT code's match a calculation with all the electrons."}, "notes": ["Sites are numbered by element in the order of the structure's list, and are given only where an element's atoms differ by 0.05 e or more.", "A Bader charge is not an oxidation state: in a salt it's usually smaller, and in an alloy it also counts how the atoms share the space.", "Our own script averages the atoms' charges, and gives any maximum of the density on a bond between two like atoms of a non-metal or metalloid to those atoms.", "Electrons between the atoms, as in an electride, count as an atom's unless the density has a maximum there."], "values": {"mean_charges_e": {"La": 1.46, "Rh": -0.71, "Ge": -0.03}, "charges_of_unlike_sites_e": {"Ge1": -0.18, "Ge2": 0.05}, "mean_basin_volumes_Å3": {"La": 19.9, "Rh": 18.8, "Ge": 16.0}}, "structure": {"cell": {"a": 5.772, "b": 15.51, "c": 7.281}, "sites": [["La", "8f", 0, 0.1067, 0.419], ["Rh", "8e", 0.25, 0.429, 0.25], ["Rh", "8f", 0, 0.1821, 0.0182], ["Ge", "4a", 0, 0, 0], ["Ge", "8e", 0.25, 0.2679, 0.25]], "relaxed_in": "r²SCAN", "starting_structure": "a guess, made by putting other elements into a known structure and scaling its cell"}, "ground_state": {"method": "r²SCAN", "program": "our DFT code", "energy_above_hull_meV_per_atom": 79, "magnetic_order": "none"}, "run_times": {"this_property": ["Our DFT code, r²SCAN single point with Bader charges (18 atoms, 320 k-points): 32 s on 16 vCPUs (Intel Xeon)."]}}